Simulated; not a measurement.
{"property": "ideal tensile strength", "host": "W", "host_structure": "bcc", "load": "tension along [1 0 0]", "guest": "S on 1 of 16 W sites", "cell": "W15S", "series": ["The ideal strength of bcc W in tension along [1 0 0], with a guest on 1 of 16 W sites", "The ideal strength of bcc W in tension along [1 0 0], by its share of S on W sites"], "definition": "The crystal is stretched along [1 0 0], which is z, with its atoms and the other five stresses relaxed. The x axis is along [0 1 0]. The guests form an ordered, neutral superlattice, whether or not so much would dissolve. Its planes of guests can set the peak, so a random solution's strength may be quite different. The ideal strength is the first peak of the true stress against the engineering strain, along a path that keeps the cell's periodicity and the symmetry that the load leaves. It is an upper bound for a crystal with no defects, and real ones usually fail far below it.", "method": "r²SCAN, PBEsol and RPBE each relaxed the crystal and followed its own path, in VASP 6.6.1 (a patched build), in a cell of 16 atoms with 432 k-points and Methfessel–Paxton smearing of 0.2 eV. All values are from plane waves to 600 eV and the PAW datasets W_sv_GW and S_h. Stresses were corrected for the basis's Pulay stress. An optimiser of ours relaxed whatever the load's symmetry leaves free, until what was left should change the stress by about 1% or 0.02 GPa, though a point, even the peak, can be some 6% high where the crystal is about to give way. The highest point was then nudged, within that symmetry, and relaxed again more tightly. A fall of under 2% or 0.12 GPa isn't counted as a peak. The peak is the highest calculated point, so its strain can be off by half a step, and its stress can be about 2% low. The runs had no spin, and at the highest stress a start from parallel moments found no lower state. With no load, the cell was also relaxed from a shake, which lowered it by 0.48 eV and was kept. The pure host's path, on its own usual k-mesh, was tested near its highest stress, and further back if it was unstable there. The test took the phonons by finite displacements (Phonopy), at the 32 wavevectors of a supercell of 32 atoms with 216 k-points, and long waves in every direction from the elastic constants under that stress. It misses instabilities at other wavevectors, and any that has healed by that strain. Wavevectors are in the conventional cell's reciprocal vectors. There is no spin–orbit coupling, zero-point motion or temperature.", "known_errors": "Values of this sort haven't been checked against measurements. In a sample of cases, a finer k-mesh with less smearing moved most peaks by under 1%, but several metals' by up to 7%. Where a curve pauses, the mesh can also decide whether that pause counts as the first peak, and so change the value severalfold. Single points in a second code, our DFT code, on the same structures gave most peak stresses within 2%, and all over 1 GPa within 6%. A metal's first slope is less certain than its peak. In tests of a metal with a guest, the finer mesh moved changes from the pure host of under 20% by up to 2 percentage points, so a smaller change means little.", "doubts": ["Some of these results are doubtful; see the notes after them."], "peak_stress_GPa": {"r2SCAN": 23.3, "PBEsol": 22.8, "RPBE": 20.1}, "agreement": "The methods span 3.2 GPa, or 15% of their mean size.", "strain_at_the_peak_percent": {"r2SCAN": 11.2, "PBEsol": 11.2, "RPBE": 11.0}, "how_the_path_ends": {"r2SCAN, PBEsol and RPBE": "The stress passes through a smooth peak."}, "earlier_instability": "Whether a distortion that the path forbids sets in earlier wasn't tested. In r²SCAN, in the pure host, no tested phonon or long wave is clearly unstable at a strain of 12.5%, where the stress is 96% of its highest.", "pure_host_peak_stress_on_the_same_k_points_GPa": {"r2SCAN": 32.3, "PBEsol": 29.8, "RPBE": 27.4}, "change_from_the_pure_host_percent": {"r2SCAN": -28.0, "PBEsol": -23.4, "RPBE": -26.7}, "agreement_on_the_change": "The methods agree on the sign. They span 4.6 percentage points, or 18% of their mean size.", "unstrained_crystal": {"space_group": "P4mm (99)", "conventional_cell_to_which_the_indices_refer_as_a_mean_over_the_supercell": {"r2SCAN": {"a_ang": 3.167, "b_ang": 3.164, "c_ang": 3.164}, "PBEsol": {"a_ang": 3.149, "b_ang": 3.148, "c_ang": 3.148}, "RPBE": {"a_ang": 3.194, "b_ang": 3.192, "c_ang": 3.192}}, "volume_that_the_guest_adds_good_to_about_1_r2SCAN_ang3": -0.5, "structure_r2SCAN": {"cell_ang": [[0.0, 6.327, 0.0], [6.327, 0.0, 0.0], [0.0, 0.0, -6.334]], "atoms_ang": ["W 1.582 4.739 -4.792", "W 4.737 1.584 -4.792", "W -0.004 -0.002 -3.115", "W 1.577 1.579 -1.605", "W 3.160 -0.002 -0.110", "W -0.004 3.161 -0.110", "W 1.582 1.584 -4.792", "W 3.160 3.161 -3.189", "W 4.742 1.579 -1.605", "W 1.577 4.744 -1.605", "W 3.160 3.161 -0.039", "W 4.737 4.739 -4.792", "W -0.004 3.161 -3.225", "W 3.160 -0.002 -3.225", "W 4.742 4.744 -1.605", "S -0.004 -0.002 0.605"]}}, "path_r2SCAN": {"columns": ["strain_percent", "stress_GPa", "energy_meV_per_atom", "volume_change_percent", "strain_along_x_percent", "strain_along_y_percent", "the_W–W_bond_that_stretches_most_ang"], "rows": ["0.0 | 0.0 | 0.0 | 0.0 | 0.0 | 0.0 | 3.184", "1.0 | 3.48 | 1.7 | 0.5 | -0.3 | -0.3 | 3.218", "2.5 | 8.21 | 10.4 | 1.1 | -0.7 | -0.7 | 3.269", "5.0 | 14.9 | 38.7 | 2.3 | -1.3 | -1.3 | 3.355", "7.5 | 20.2 | 80.9 | 3.4 | -1.9 | -1.9 | 3.442", "8.8 | 21.9 | 105.8 | 3.8 | -2.3 | -2.3 | 3.495", "10.0 | 23.1 | 132.3 | 4.3 | -2.6 | -2.6 | 3.543", "11.2 | 23.3 | 157.2 | 4.6 | -3.0 | -3.0 | 3.619", "12.5 | 23.0 | 186.2 | 4.9 | -3.4 | -3.4 | 3.701", "15.0 | 23.0 | 238.6 | 5.5 | -4.2 | -4.2 | 3.856", "17.5 | 23.0 | 290.3 | 6.2 | -4.9 | -4.9 | 3.978", "20.0 | 22.1 | 340.5 | 6.8 | -5.7 | -5.7 | 4.067"]}, "path_PBEsol_strain_percent_and_stress_GPa": "0.0 0.05; 1.0 3.45; 2.5 8.16; 5.0 14.7; 7.5 19.8; 8.8 21.6; 10.0 22.7; 11.2 22.8; 12.5 22.7; 15.0 22.5; 17.5 21.9", "path_RPBE_strain_percent_and_stress_GPa": "0.0 -0.04; 1.0 3.1; 2.5 7.35; 5.0 13.3; 7.5 17.8; 8.8 19.2; 10.0 20.1; 11.0 20.1; 12.5 19.8; 15.0 19.7", "at_the_highest_stress_r2SCAN": {"space_group": "P4mm (99)", "stresses_xx_yy_zz_yz_xz_xy_GPa_tension_positive": [0.0, 0.0, 23.3, 0.0, 0.0, 0.0], "bonds_in_the_cell_with_their_lengths_unstrained_and_here_ang": ["1 W–W: 3.18 to 3.62", "2 W–W: 3.22 to 3.65", "2 W–W: 3.12 to 3.39", "1 W–W: 3.15 to 3.42", "8 W–W: 2.78 to 2.92", "1 W–S: 2.61 to 2.69", "4 W–W: 2.73 to 2.81", "10 more sets", "8 W–W: 3.16 to 3.07", "4 W–W: 3.17 to 3.07", "4 W–W: 3.16 to 3.05"], "structure": {"cell_ang": [[0.0, 6.138, 0.0], [6.138, 0.0, 0.0], [0.0, 0.0, -7.04]], "atoms_ang": ["W 1.563 4.569 -5.303", "W 4.567 1.564 -5.303", "W -0.004 -0.002 -3.481", "W 1.522 1.524 -1.811", "W 3.065 -0.002 -0.220", "W -0.004 3.067 -0.220", "W 1.563 1.564 -5.303", "W 3.065 3.067 -3.460", "W 4.608 1.524 -1.811", "W 1.522 4.610 -1.811", "W 3.065 3.067 -0.038", "W 4.567 4.569 -5.303", "W -0.004 3.067 -3.612", "W 3.065 -0.002 -3.612", "W 4.608 4.610 -1.811", "S -0.004 -0.002 0.865"]}}, "notes_on_the_results": {"doubts": ["The guest's cell distorts with no load, and only one of that distortion's orientations to the load was followed."]}, "run_times": ["r²SCAN relaxation of the crystal, in VASP, 2 runs (1 atoms): 32 to 237 s each on 16 vCPUs (AMD EPYC).", "r²SCAN relaxations of the crystal with its guest, in VASP (16 atoms): 3,370 s on 32 vCPUs (AMD EPYC).", "r²SCAN relaxations along the path, in VASP, 4 runs (16 atoms): 1,313 to 1,768 s each on 32 vCPUs (AMD EPYC).", "r²SCAN relaxations along the path, in VASP, 2 runs (1 atoms): 268 to 558 s each on 16 vCPUs (AMD EPYC, Intel Xeon).", "r²SCAN phonons and stiffness of the unstrained crystal, in VASP (32 atoms): 3,227 s on 32 vCPUs (AMD EPYC).", "r²SCAN phonons and stiffness of the strained crystal, in VASP (32 atoms): 3,021 s on 32 vCPUs (AMD EPYC).", "r²SCAN single point at the peak, and a trial of moments, in VASP (16 atoms): 1,440 s on 32 vCPUs (AMD EPYC).", "PBEsol relaxation of the crystal, in VASP (16 atoms): 667 s on 32 vCPUs (AMD EPYC).", "PBEsol relaxations along the path, in VASP, 3 runs (16 atoms): 367 to 1,379 s each on 32 vCPUs (AMD EPYC).", "PBEsol relaxation of the crystal, in VASP (1 atoms): 34 s on 16 vCPUs (Intel Xeon).", "PBEsol relaxations along the path, in VASP (1 atoms): 265 s on 16 vCPUs (AMD EPYC).", "RPBE relaxation of the crystal, in VASP (16 atoms): 684 s on 32 vCPUs (AMD EPYC).", "RPBE relaxations along the path, in VASP, 2 runs (16 atoms): 1,168 to 1,363 s each on 32 vCPUs (AMD EPYC).", "RPBE relaxation of the crystal, in VASP (1 atoms): 74 s on 16 vCPUs (AMD EPYC).", "RPBE relaxations along the path, in VASP (1 atoms): 141 s on 16 vCPUs (Intel Xeon)."]}